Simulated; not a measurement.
{"material": "P6₃/mmc MgMoN₂(0001) on Fm-3m RbBr(100)", "family": "junctions of semiconductors and insulators", "design": {"substrate": "RbBr", "film": "MgMoN2", "fit": 1}, "method": "One abrupt interface between two stoichiometric slabs in vacuum, at 0 K, with the film strained to the substrate. Indices are on the axes of each space group's standard setting. Each crystal was relaxed beforehand in r²SCAN+rVV10 in VASP. The learned potential PET-MAD ranked its faces and endings, and with D3 chose the arrangement, and but for magnetic metals and some other magnets set the film's thinning and inner displacements and each slab's far face, which DFT holds as they are. r²SCAN+rVV10 in our DFT code (PAW, 480 eV, dipole correction) relaxed up to 6 Å on each side of the interface, and the same atoms of each slab alone, for up to three pairs of endings. The values are those of the pair with the highest work of separation less the cost of its two cuts, which is the potential's less what the bare slabs gain in DFT. Band edges are those of the unstrained bulk crystals in HSE06, plus any spin–orbit shift from r²SCAN in VASP, lined up by the atoms' potentials in each slab's middle, and followed to the interface along any field there.", "check_against_measurements": {"summary": "The valence offsets were compared with published measurements on 103 pairs, whatever face was measured, and the conduction offsets on 40, many of them derived from measured gaps. They were 0.91 and 0.93 eV off (root mean square). Half of the valence offsets were within 0.38 eV, but 19 missed by over 1 eV, and the worst by 3.9 eV. Sorted afterwards, those with a face that is said to be made neutral by a partly filled plane, or with a warning of a field, did no better than predicting no change, and those with a gap of over 6 eV were about 1.2 eV off. The work and the dipole are unchecked. About a fifth of the library was added after this comparison: most of its magnets, ordered alloys and semimetals, every crystal of over 24 atoms, and those with Pr, Nd or a noble gas.", "properties": {"valence offset": {"bar": "missed, with a mean error in a change of 0.92 eV, against a bar of 0.35 and 1.76 for predicting no change", "least_change_taken_as_resolved": "0.95 eV"}, "conduction offset": {"bar": "missed, with a mean error in a change of 0.70 eV, against a bar of 0.35 and 1.42 for predicting no change", "least_change_taken_as_resolved": "0.95 eV"}}}, "known_limit": "Our DFT code often warns that a k-mesh, which is shifted off Γ, lacks the crystal's symmetry. For 107 bulk crystals with that warning, the HSE06 gaps were within 0.1 eV of VASP's. Its effect on the slabs is untested.", "warnings": ["Nothing tests how far the two crystals would react in time, or whether this interface could be grown. Other faces, endings or oxygen contents can give very different values."], "caution": "Some of these results are doubtful; see the notes after them.", "substrate": {"formula": "RbBr", "space_group": "Fm-3m", "lattice_lengths_A": [6.857, 6.857, 6.857], "face": "(100)", "cells_in_the_ending": 1, "outer_planes_before_relaxing": "RbBr, RbBr at 3.4 Å", "on_the_relaxed_bare_face": "each element's outermost atom lies at a depth of 0.0 Å for Br and 0.0 Å for Rb", "hse06_gap_eV": 5.36, "r2scan_rvv10_gap_without_spin_orbit_coupling_eV": 4.85, "spin_orbit_coupling_included": true, "bare_ionisation_energy_eV": 6.38, "bare_electron_affinity_eV": 1.02}, "film": {"formula": "MgMoN2", "space_group": "P6_3/mmc", "lattice_lengths_A": [2.906, 2.906, 10.504], "face": "(0001)", "cells_in_the_ending": 2, "outer_planes_before_relaxing": "Mg, N₂ at 1.3 Å, Mo₂ at 2.6 Å", "on_the_relaxed_bare_face": "each element's outermost atom lies at a depth of 0.0 Å for Mg, 1.2 Å for N and 2.4 Å for Mo", "note": "The lattice lengths are the unstrained crystal's, and the bare levels the strained film's.", "hse06_gap_eV": 1.28, "r2scan_rvv10_gap_without_spin_orbit_coupling_eV": 0.87, "spin_orbit_coupling_included": true, "bare_ionisation_energy_eV": 3.06, "bare_electron_affinity_eV": 1.78}, "fit": "10 cells of MgMoN₂(0001) on 3 of RbBr(100), with [1-100] along [011], in 70.5 Å² and 236 atoms; the film is strained by +0.1% and −3.7% in the plane and +0.8% along its normal", "values": {"valence_offset_eV": 5.63, "conduction_offset_eV": 1.55, "work_of_separation_J_per_m2": 0.43, "shortest_distance_across_A": 2.59, "interface_dipole_eV": 2.31, "alignment": "a broken gap (type III), with the lower conduction edge in RbBr and the higher valence edge in MgMoN₂"}, "standard_errors": {"valence_offset_eV": 0.2, "conduction_offset_eV": 0.2, "interface_dipole_eV": 0.2}, "definitions": {"valence_offset_eV": "The film's valence edge less the substrate's.", "conduction_offset_eV": "The film's conduction edge less the substrate's.", "work_of_separation_J_per_m2": "The energy to part the interface into two relaxed slabs, with the film still strained.", "shortest_distance_across_A": "The shortest distance between an atom of the substrate and one of the film.", "interface_dipole_eV": "How far joining raises the film's levels against the substrate's, from where a common vacuum level puts them.", "standard_errors": "Rough allowances for tied endings, a field in a slab, charge in r²SCAN's bands or a semimetal's gap on the k-mesh. They aren't statistical, and leave out the method's own error."}, "search": ["the learned potential PET-MAD, with D3's dispersion, relaxed 32 placings, and has a work of separation of 0.78 J/m² for this one", "RbBr ends, before relaxing and in one cell of its face, in RbBr, RbBr at 3.4 Å", "MgMoN₂(0001) is made neutral by a partly filled outer plane, and ends, before relaxing and in 2 cells of its face, in Mg, N₂ at 1.3 Å, Mo₂ at 2.6 Å"], "other_endings": [], "bonding": "shortest distance across 2.59 Å (Mg–Br, the film's atom first); contacts within 1.17 times their covalent radii and 0.7 Å of both atoms' shortest: Mg–Br 7.1 per nm² at 2.59–2.80 Å, Mg–Rb 8.5 per nm² at 3.24–3.39 Å, N–Rb 4.3 per nm² at 3.31–3.36 Å", "structure": {"cell_A": [[4.848, 0.0, 0.0], [0.0, 14.545, 0.0], [0.0, 0.0, 60.48]], "symbols": "Rb Br Rb Br Rb Br Rb Br Rb Br Rb Br Rb Br Rb Br Rb Br Rb Br Rb Br Rb Br Rb Br Rb Br Rb Br Rb Br Rb Br Rb Br Mg N N Mo Mo N N Mg Mg N N Mo Mo N N Mg Mg N N Mo Mo N N Mg Mg N N Mo Mo N N Mg Mg N N Mo Mo N N Mg Mg N N Mo Mo N N Mg Mg N N Mo Mo N N Mg Mg N N Mo Mo N N Mg Mg N N Mo Mo N N Mg Mg N N Mo Mo N N Mg Mg N N Mo Mo N N Mg Mg N N Mo Mo N N Mg Mg N N Mo Mo N N Mg Mg N N Mo Mo N N Mg Mg N N Mo Mo N N Mg Mg N N Mo Mo N N Mg Mg N N Mo Mo N N Mg Mg N N Mo Mo N N Mg Mg N N Mo Mo N N Mg Mg N N Mo Mo N N Mg Mg N N Mo Mo N N Mg Mg N N Mo Mo N N Mg Mg N N Mo Mo N N Mg Mg N N Mo Mo N N Mg Mg N N Mo Mo N N Mg", "substrate_atoms": 36, "positions_from_the_learned_potential_A": [[2.42, 2.42, 7.54], [4.85, 14.54, 7.54], [0.01, 0.01, 10.95], [2.42, 2.42, 10.96], [2.42, 2.42, 14.39], [0.0, 0.0, 14.39], [0.0, 0.0, 17.82], [2.42, 2.42, 17.82], [2.52, 2.38, 21.06], [0.09, 14.48, 21.49], [0.06, 0.18, 24.86], [2.49, 2.39, 24.38], [2.42, 7.27, 7.54], [4.85, 4.85, 7.54], [0.01, 4.86, 10.95], [2.42, 7.27, 10.96], [2.42, 7.27, 14.39], [-0.0, 4.85, 14.39], [-0.0, 4.85, 17.82], [2.42, 7.27, 17.82], [2.51, 7.22, 21.18], [0.09, 4.81, 21.51], [0.06, 4.57, 24.91], [2.55, 6.93, 24.68], [2.42, 12.12, 7.54], [4.85, 9.7, 7.54], [0.01, 9.71, 10.95], [2.42, 12.12, 10.96], [2.42, 12.12, 14.39], [-0.0, 9.7, 14.39], [-0.0, 9.7, 17.82], [2.42, 12.12, 17.82], [2.51, 12.05, 21.18], [0.09, 9.65, 21.75], [0.02, 9.65, 25.11], [2.54, 12.37, 24.68], [4.84, 0.94, 52.94], [4.04, 2.39, 51.74], [1.59, 0.93, 51.68], [0.81, 2.39, 50.43], [3.21, 0.93, 50.48], [4.02, 2.39, 49.17], [1.61, 0.94, 49.14], [4.82, 0.94, 47.83], [2.4, 2.39, 47.83], [0.77, 2.39, 46.47], [3.2, 0.94, 46.47], [4.01, 2.39, 45.17], [1.58, 0.94, 45.17], [0.78, 2.39, 43.87], [3.2, 0.94, 43.87], [4.82, 0.94, 42.53], [2.4, 2.39, 42.53], [4.02, 2.39, 41.18], [1.6, 0.94, 41.18], [0.79, 2.39, 39.88], [3.22, 0.94, 39.88], [4.02, 2.39, 38.58], [1.6, 0.94, 38.58], [4.82, 0.94, 37.23], [2.4, 2.39, 37.23], [0.77, 2.39, 35.88], [3.2, 0.94, 35.88], [4.01, 2.39, 34.58], [1.58, 0.94, 34.58], [0.78, 2.39, 33.28], [3.2, 0.94, 33.28], [4.83, 0.94, 31.93], [2.4, 2.39, 31.92], [4.04, 2.39, 30.6], [1.6, 0.94, 30.57], [0.78, 2.39, 29.26], [3.24, 0.93, 29.31], [4.04, 2.39, 28.03], [1.6, 0.91, 27.96], [2.42, 2.39, 26.91], [4.84, 3.85, 52.94], [4.04, 5.3, 51.74], [1.59, 3.84, 51.68], [0.81, 5.3, 50.43], [3.21, 3.84, 50.48], [4.02, 5.3, 49.17], [1.61, 3.85, 49.14], [4.82, 3.85, 47.83], [2.4, 5.3, 47.83], [0.77, 5.3, 46.47], [3.2, 3.85, 46.47], [4.01, 5.3, 45.17], [1.58, 3.85, 45.17], [0.78, 5.3, 43.87], [3.2, 3.85, 43.87], [4.82, 3.85, 42.53], [2.4, 5.3, 42.53], [4.02, 5.3, 41.18], [1.6, 3.85, 41.18], [0.79, 5.3, 39.88], [3.22, 3.85, 39.88], [4.02, 5.3, 38.58], [1.6, 3.85, 38.58], [4.82, 3.85, 37.23], [2.4, 5.3, 37.23], [0.77, 5.3, 35.88], [3.2, 3.85, 35.88], [4.01, 5.3, 34.58], [1.58, 3.85, 34.58], [0.78, 5.3, 33.28], [3.2, 3.85, 33.28], [4.83, 3.84, 31.93], [2.4, 5.3, 31.93], [4.04, 5.29, 30.62], [1.6, 3.84, 30.57], [0.78, 5.3, 29.29], [3.24, 3.84, 29.31], [4.04, 5.31, 28.05], [1.6, 3.86, 27.96], [2.42, 5.38, 26.96], [4.84, 6.75, 52.94], [4.04, 8.21, 51.74], [1.59, 6.75, 51.68], [0.81, 8.21, 50.43], [3.21, 6.75, 50.48], [4.02, 8.21, 49.17], [1.61, 6.75, 49.14], [4.82, 6.76, 47.83], [2.4, 8.21, 47.83], [0.77, 8.21, 46.47], [3.2, 6.75, 46.47], [4.01, 8.21, 45.17], [1.58, 6.76, 45.17], [0.78, 8.21, 43.87], [3.2, 6.76, 43.87], [4.82, 6.76, 42.53], [2.4, 8.21, 42.53], [4.02, 8.21, 41.18], [1.6, 6.75, 41.18], [0.79, 8.21, 39.88], [3.22, 6.75, 39.88], [4.02, 8.21, 38.58], [1.6, 6.76, 38.58], [4.82, 6.76, 37.23], [2.4, 8.21, 37.23], [0.77, 8.21, 35.88], [3.2, 6.75, 35.88], [4.01, 8.21, 34.58], [1.58, 6.76, 34.58], [0.78, 8.21, 33.28], [3.2, 6.76, 33.28], [4.83, 6.76, 31.94], [2.4, 8.21, 31.93], [4.03, 8.21, 30.63], [1.59, 6.75, 30.6], [0.78, 8.21, 29.3], [3.24, 6.75, 29.35], [4.04, 8.22, 28.06], [1.58, 6.76, 28.05], [2.41, 8.17, 26.97], [4.84, 9.66, 52.94], [4.04, 11.12, 51.74], [1.59, 9.66, 51.68], [0.81, 11.11, 50.43], [3.21, 9.66, 50.48], [4.02, 11.12, 49.17], [1.61, 9.66, 49.14], [4.82, 9.66, 47.83], [2.4, 11.12, 47.83], [0.77, 11.12, 46.47], [3.2, 9.66, 46.47], [4.01, 11.12, 45.17], [1.58, 9.66, 45.17], [0.78, 11.12, 43.87], [3.2, 9.66, 43.87], [4.82, 9.66, 42.53], [2.4, 11.12, 42.53], [4.02, 11.12, 41.18], [1.6, 9.66, 41.18], [0.79, 11.12, 39.88], [3.22, 9.66, 39.88], [4.02, 11.12, 38.58], [1.6, 9.66, 38.58], [4.82, 9.66, 37.23], [2.4, 11.12, 37.23], [0.77, 11.12, 35.88], [3.2, 9.66, 35.88], [4.01, 11.12, 34.58], [1.58, 9.66, 34.58], [0.78, 11.12, 33.28], [3.2, 9.66, 33.28], [4.83, 9.67, 31.94], [2.4, 11.12, 31.94], [4.04, 11.12, 30.63], [1.59, 9.66, 30.59], [0.78, 11.11, 29.3], [3.24, 9.66, 29.34], [4.04, 11.11, 28.06], [1.6, 9.66, 27.98], [2.41, 11.15, 26.97], [4.84, 12.57, 52.94], [4.04, 14.02, 51.74], [1.59, 12.57, 51.68], [0.81, 14.02, 50.43], [3.21, 12.57, 50.48], [4.02, 14.03, 49.17], [1.61, 12.57, 49.14], [4.82, 12.57, 47.83], [2.4, 14.03, 47.83], [0.77, 14.03, 46.47], [3.2, 12.57, 46.47], [4.01, 14.03, 45.17], [1.58, 12.57, 45.17], [0.78, 14.03, 43.87], [3.2, 12.57, 43.87], [4.82, 12.57, 42.53], [2.4, 14.03, 42.53], [4.02, 14.03, 41.18], [1.6, 12.57, 41.18], [0.79, 14.03, 39.88], [3.22, 12.57, 39.88], [4.02, 14.03, 38.58], [1.6, 12.57, 38.58], [4.82, 12.57, 37.23], [2.4, 14.03, 37.23], [0.77, 14.03, 35.88], [3.2, 12.57, 35.88], [4.01, 14.03, 34.58], [1.58, 12.57, 34.58], [0.78, 14.03, 33.28], [3.2, 12.57, 33.28], [4.83, 12.58, 31.94], [2.4, 14.03, 31.93], [4.04, 14.04, 30.62], [1.59, 12.58, 30.6], [0.78, 14.02, 29.29], [3.24, 12.57, 29.35], [4.04, 14.02, 28.05], [1.58, 12.56, 28.05], [2.42, 13.95, 26.96]], "relaxed_positions_A": [[2.42, 2.42, 7.54], [4.85, 14.54, 7.54], [0.01, 0.01, 10.95], [2.42, 2.42, 10.96], [2.42, 2.42, 14.39], [0.0, 0.0, 14.39], [0.0, 0.0, 17.82], [2.42, 2.42, 17.82], [2.47, 2.39, 21.09], [0.05, 14.52, 21.31], [0.04, 0.19, 24.9], [2.46, 2.39, 24.34], [2.42, 7.27, 7.54], [4.85, 4.85, 7.54], [0.01, 4.86, 10.95], [2.42, 7.27, 10.96], [2.42, 7.27, 14.39], [0.0, 4.85, 14.39], [0.0, 4.85, 17.82], [2.42, 7.27, 17.82], [2.47, 7.24, 21.23], [0.05, 4.8, 21.32], [0.04, 4.57, 24.94], [2.48, 6.84, 24.62], [2.42, 12.12, 7.54], [4.85, 9.7, 7.54], [0.01, 9.71, 10.95], [2.42, 12.12, 10.96], [2.42, 12.12, 14.39], [0.0, 9.7, 14.39], [0.0, 9.7, 17.82], [2.42, 12.12, 17.82], [2.47, 12.09, 21.23], [0.04, 9.66, 21.38], [0.01, 9.66, 25.07], [2.48, 12.47, 24.61], [4.85, 0.93, 52.96], [4.05, 2.39, 51.76], [1.6, 0.93, 51.7], [0.82, 2.39, 50.45], [3.22, 0.93, 50.5], [4.03, 2.39, 49.19], [1.62, 0.94, 49.16], [4.83, 0.94, 47.85], [2.41, 2.39, 47.85], [0.78, 2.39, 46.5], [3.21, 0.94, 46.5], [4.02, 2.39, 45.2], [1.59, 0.94, 45.2], [0.79, 2.39, 43.89], [3.21, 0.94, 43.89], [4.83, 0.94, 42.55], [2.41, 2.39, 42.55], [4.03, 2.39, 41.2], [1.61, 0.94, 41.2], [0.8, 2.39, 39.9], [3.23, 0.94, 39.9], [4.03, 2.39, 38.6], [1.61, 0.94, 38.6], [4.83, 0.94, 37.25], [2.41, 2.39, 37.25], [0.78, 2.39, 35.9], [3.21, 0.94, 35.9], [4.02, 2.39, 34.6], [1.59, 0.94, 34.6], [0.79, 2.39, 33.3], [3.21, 0.94, 33.3], [4.84, 0.94, 31.95], [2.41, 2.39, 31.94], [4.05, 2.39, 30.61], [1.6, 0.94, 30.59], [0.79, 2.39, 29.27], [3.24, 0.94, 29.32], [4.04, 2.39, 28.04], [1.61, 0.92, 27.99], [2.43, 2.39, 26.94], [4.85, 3.84, 52.96], [4.05, 5.3, 51.76], [1.6, 3.84, 51.7], [0.82, 5.3, 50.45], [3.22, 3.84, 50.5], [4.03, 5.3, 49.19], [1.62, 3.84, 49.16], [4.83, 3.85, 47.85], [2.41, 5.3, 47.85], [0.78, 5.3, 46.5], [3.21, 3.84, 46.5], [4.02, 5.3, 45.2], [1.59, 3.85, 45.2], [0.79, 5.3, 43.89], [3.21, 3.85, 43.89], [4.83, 3.84, 42.55], [2.41, 5.3, 42.55], [4.03, 5.3, 41.2], [1.61, 3.84, 41.2], [0.8, 5.3, 39.9], [3.23, 3.84, 39.9], [4.03, 5.3, 38.6], [1.61, 3.85, 38.6], [4.83, 3.84, 37.25], [2.41, 5.3, 37.25], [0.78, 5.3, 35.9], [3.21, 3.84, 35.9], [4.02, 5.3, 34.6], [1.59, 3.85, 34.6], [0.79, 5.3, 33.3], [3.21, 3.85, 33.3], [4.84, 3.84, 31.95], [2.4, 5.3, 31.95], [4.04, 5.3, 30.62], [1.6, 3.84, 30.59], [0.79, 5.3, 29.29], [3.24, 3.85, 29.32], [4.05, 5.3, 28.05], [1.62, 3.86, 27.98], [2.43, 5.37, 26.98], [4.85, 6.75, 52.96], [4.05, 8.21, 51.76], [1.6, 6.75, 51.7], [0.82, 8.2, 50.45], [3.22, 6.75, 50.5], [4.03, 8.21, 49.19], [1.62, 6.75, 49.16], [4.83, 6.75, 47.85], [2.41, 8.21, 47.85], [0.78, 8.21, 46.5], [3.21, 6.75, 46.5], [4.02, 8.21, 45.2], [1.59, 6.75, 45.2], [0.79, 8.21, 43.89], [3.21, 6.75, 43.89], [4.83, 6.75, 42.55], [2.41, 8.21, 42.55], [4.03, 8.21, 41.2], [1.61, 6.75, 41.2], [0.8, 8.21, 39.9], [3.23, 6.75, 39.9], [4.03, 8.21, 38.6], [1.61, 6.75, 38.6], [4.83, 6.75, 37.25], [2.41, 8.21, 37.25], [0.78, 8.21, 35.9], [3.21, 6.75, 35.9], [4.02, 8.21, 34.6], [1.59, 6.75, 34.6], [0.79, 8.21, 33.3], [3.21, 6.75, 33.3], [4.84, 6.75, 31.96], [2.4, 8.21, 31.95], [4.04, 8.21, 30.63], [1.6, 6.75, 30.61], [0.78, 8.21, 29.31], [3.24, 6.76, 29.35], [4.03, 8.22, 28.08], [1.59, 6.77, 28.05], [2.42, 8.2, 26.95], [4.85, 9.66, 52.96], [4.05, 11.11, 51.76], [1.6, 9.66, 51.7], [0.82, 11.11, 50.45], [3.22, 9.66, 50.5], [4.03, 11.12, 49.19], [1.62, 9.66, 49.16], [4.83, 9.66, 47.85], [2.41, 11.12, 47.85], [0.78, 11.12, 46.5], [3.21, 9.66, 46.5], [4.02, 11.12, 45.2], [1.59, 9.66, 45.2], [0.79, 11.12, 43.89], [3.21, 9.66, 43.89], [4.83, 9.66, 42.55], [2.41, 11.12, 42.55], [4.03, 11.12, 41.2], [1.61, 9.66, 41.2], [0.8, 11.12, 39.9], [3.23, 9.66, 39.9], [4.03, 11.12, 38.6], [1.61, 9.66, 38.6], [4.83, 9.66, 37.25], [2.41, 11.12, 37.25], [0.78, 11.12, 35.9], [3.21, 9.66, 35.9], [4.02, 11.12, 34.6], [1.59, 9.66, 34.6], [0.79, 11.12, 33.3], [3.21, 9.66, 33.3], [4.83, 9.66, 31.96], [2.4, 11.12, 31.95], [4.04, 11.12, 30.63], [1.59, 9.66, 30.62], [0.78, 11.11, 29.31], [3.23, 9.66, 29.35], [4.03, 11.1, 28.08], [1.61, 9.66, 28.03], [2.42, 11.13, 26.95], [4.85, 12.57, 52.96], [4.05, 14.02, 51.76], [1.6, 12.57, 51.7], [0.82, 14.02, 50.45], [3.22, 12.57, 50.5], [4.03, 14.03, 49.19], [1.62, 12.57, 49.16], [4.83, 12.57, 47.85], [2.41, 14.03, 47.85], [0.78, 14.03, 46.5], [3.21, 12.57, 46.5], [4.02, 14.03, 45.2], [1.59, 12.57, 45.2], [0.79, 14.03, 43.89], [3.21, 12.57, 43.89], [4.83, 12.57, 42.55], [2.41, 14.03, 42.55], [4.03, 14.03, 41.2], [1.61, 12.57, 41.2], [0.8, 14.03, 39.9], [3.23, 12.57, 39.9], [4.03, 14.03, 38.6], [1.61, 12.57, 38.6], [4.83, 12.57, 37.25], [2.41, 14.03, 37.25], [0.78, 14.03, 35.9], [3.21, 12.57, 35.9], [4.02, 14.03, 34.6], [1.59, 12.57, 34.6], [0.79, 14.03, 33.3], [3.21, 12.57, 33.3], [4.84, 12.57, 31.96], [2.4, 14.03, 31.95], [4.04, 14.03, 30.62], [1.6, 12.57, 30.61], [0.79, 14.02, 29.29], [3.24, 12.57, 29.35], [4.04, 14.03, 28.05], [1.6, 12.55, 28.05], [2.42, 13.96, 26.98]], "largest_force_eV_per_A": 0.024}, "notes_on_the_results": {"warnings": ["The slab of RbBr carries a field, by which its levels are put 0.15 eV lower at the interface than in its middle. The values are less sure for that.", "Alone, the slab of MgMoN₂ has states deep in its gap, as a face that isn't fully reconstructed does. Its bare levels, the dipole and the work may therefore be far from a real surface's, and so may the line-up where the crystals hardly bond.", "In r²SCAN's narrower gaps the two crystals' bands overlap, so charge that passes between them may make the offsets too small."]}, "run_times": ["structure search with the learned potential PET-MAD and D3 (236 atoms): 351 s on 16 vCPUs (Intel Xeon).", "r²SCAN+rVV10 potentials and edges of a bulk crystal in our DFT code, 2 runs (2 to 8 atoms): 4 s each on 16 vCPUs (AMD EPYC).", "HSE06 band edges of a bulk crystal in our DFT code, 2 runs (2 to 8 atoms): 5 s each on 16 vCPUs (AMD EPYC).", "r²SCAN+rVV10 relaxation of a slab in our DFT code, 3 runs (36 to 236 atoms): 28 to 2,474 s each on 16 vCPUs (AMD EPYC, Intel Xeon).", "r²SCAN+rVV10 single point of a slab in our DFT code, 3 runs (36 to 236 atoms): 11 to 594 s each on 16 vCPUs (AMD EPYC, Intel Xeon)."]}